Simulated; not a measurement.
{"series": "Wet etching of Si(SiH₃)₂(OH)–SiH₃ by F⁻", "what_changes": "the number of explicit waters", "about": "These values are gathered from the members' own records, and the series may have further members that aren't given here. A pair of members is compared in the methods that have both. The methods disagree on it if two put it in opposite orders, each by more than any stated margin, and it's otherwise too close to tell if one is within that margin. Signs are counted likewise. A percentage is null where the mean size is within the margin. Agreement between methods doesn't show that they're right.", "quantities": [{"quantity": "the free-energy barrier at 25 °C, in kJ/mol, as the largest rise from the separate reactants, their complex or an intermediate", "methods_and_checks": ["Each cluster is a free molecule, whose name gives the bond that breaks after a dash, or as atoms 1 and 2 of its SMILES, and one step's rate isn't a film's etch rate. The functionals' values are def2-TZVPD single points by PySCF 2.15.1, in SMD water unless another continuum is named, on B3LYP-D4's structures, which a learned potential proposed, and with B3LYP-D4's vibrations. Any CCSD(T) is Psi4 1.11's DLPNO, with MP2's correction to the basis limit and ωB97M-V's solvation. The separate reactants are the cluster alone, and the etchant with its waters, each at 1 mol/L but for water, which is pure. Every method's barrier is along the path whose top is the lowest found by ωB97M-V, though it may start from a minimum beside that path, and every method's highest free energy is on that same path, which needn't be the lowest by the other methods. These calculations missed their check against measurements. ωB97M-V's barriers are 13 kJ/mol (17%) off on average for molecules in water, and order 49 of 53 clearly different pairs rightly, but its differences are about as far off as the measured ones are large. Against films' etch rates it's 27 kJ/mol (30%) off for Si, Ge and their compounds, and 44 (54%) too low for metals' oxides. It orders only 24 of 35 clear pairs of films rightly, and wrongly makes nitride faster than silica in dilute HF, and Ge slower than Si in H₂O₂.", {"for": ["no further water molecules", "1 further water molecule"], "about": "The continuum alone hydrates a small ion too weakly, so with few waters the separate reactants lie too high, by tens of kJ/mol where there are none, and the levels above them are too low. The barrier can still be much higher, with so little water to carry a proton or hydrate the group that leaves."}], "members": [{"member": "no further water molecules", "note": "Associative.", "ωB97M-V": 27.8, "PBE0-D3(BJ)": 33.3, "r²SCAN-D4": 30.9, "LC-ωPBE-D3(BJ)": 42.5, "CCSD(T)": 27.4, "ωB97M-V in C-PCM": 26.9}, {"member": "1 further water molecule", "note": "Associative. Its record lists a doubt.", "ωB97M-V": 30.4, "PBE0-D3(BJ)": 42.2, "r²SCAN-D4": 39.1, "LC-ωPBE-D3(BJ)": 52.1, "CCSD(T)": 39.6, "ωB97M-V in C-PCM": 25.1}, {"member": "2 further water molecules", "note": "Associative.", "ωB97M-V": 44.9, "PBE0-D3(BJ)": 55.5, "r²SCAN-D4": 53.4, "LC-ωPBE-D3(BJ)": 67.5, "CCSD(T)": 54.6, "ωB97M-V in C-PCM": 40.0}, {"member": "3 further water molecules", "note": "Associative.", "ωB97M-V": 67.9, "PBE0-D3(BJ)": 77.1, "LC-ωPBE-D3(BJ)": 92.9, "CCSD(T)": 74.4}, {"member": "4 further water molecules", "note": "Associative.", "ωB97M-V": 81.9, "PBE0-D3(BJ)": 89.9, "r²SCAN-D4": 83.4, "LC-ωPBE-D3(BJ)": 106.9, "ωB97M-V in C-PCM": 71.5}, {"member": "6 further water molecules", "note": "Associative. Its record lists a doubt.", "ωB97M-V": 78.7, "PBE0-D3(BJ)": 83.3, "r²SCAN-D4": 80.9, "LC-ωPBE-D3(BJ)": 103.4, "ωB97M-V in C-PCM": 65.4}]}, {"quantity": "the path's highest free energy above the separate reactants at 25 °C, in kJ/mol", "methods_and_checks": ["Each cluster is a free molecule, whose name gives the bond that breaks after a dash, or as atoms 1 and 2 of its SMILES, and one step's rate isn't a film's etch rate. The functionals' values are def2-TZVPD single points by PySCF 2.15.1, in SMD water unless another continuum is named, on B3LYP-D4's structures, which a learned potential proposed, and with B3LYP-D4's vibrations. Any CCSD(T) is Psi4 1.11's DLPNO, with MP2's correction to the basis limit and ωB97M-V's solvation. The separate reactants are the cluster alone, and the etchant with its waters, each at 1 mol/L but for water, which is pure. Every method's barrier is along the path whose top is the lowest found by ωB97M-V, though it may start from a minimum beside that path, and every method's highest free energy is on that same path, which needn't be the lowest by the other methods. These calculations missed their check against measurements. ωB97M-V's barriers are 13 kJ/mol (17%) off on average for molecules in water, and order 49 of 53 clearly different pairs rightly, but its differences are about as far off as the measured ones are large. Against films' etch rates it's 27 kJ/mol (30%) off for Si, Ge and their compounds, and 44 (54%) too low for metals' oxides. It orders only 24 of 35 clear pairs of films rightly, and wrongly makes nitride faster than silica in dilute HF, and Ge slower than Si in H₂O₂.", {"for": ["no further water molecules", "1 further water molecule"], "about": "The continuum alone hydrates a small ion too weakly, so with few waters the separate reactants lie too high, by tens of kJ/mol where there are none, and the levels above them are too low. The barrier can still be much higher, with so little water to carry a proton or hydrate the group that leaves."}], "members": [{"member": "no further water molecules", "ωB97M-V": -16.3, "PBE0-D3(BJ)": -9.5, "r²SCAN-D4": -20.9, "LC-ωPBE-D3(BJ)": 8.1, "CCSD(T)": -11.1, "ωB97M-V in C-PCM": -16.4}, {"member": "1 further water molecule", "ωB97M-V": 19.1, "PBE0-D3(BJ)": 27.2, "r²SCAN-D4": 20.3, "LC-ωPBE-D3(BJ)": 43.4, "CCSD(T)": 27.8, "ωB97M-V in C-PCM": 15.2}, {"member": "2 further water molecules", "ωB97M-V": 44.9, "PBE0-D3(BJ)": 52.9, "r²SCAN-D4": 48.0, "LC-ωPBE-D3(BJ)": 67.5, "CCSD(T)": 54.6, "ωB97M-V in C-PCM": 40.0}, {"member": "3 further water molecules", "ωB97M-V": 67.9, "PBE0-D3(BJ)": 77.1, "LC-ωPBE-D3(BJ)": 92.9, "CCSD(T)": 74.4}, {"member": "4 further water molecules", "ωB97M-V": 81.9, "PBE0-D3(BJ)": 89.9, "r²SCAN-D4": 83.4, "LC-ωPBE-D3(BJ)": 106.9, "ωB97M-V in C-PCM": 71.5}, {"member": "6 further water molecules", "ωB97M-V": 78.7, "PBE0-D3(BJ)": 83.3, "r²SCAN-D4": 80.9, "LC-ωPBE-D3(BJ)": 103.4, "ωB97M-V in C-PCM": 65.4}]}]}